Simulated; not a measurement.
{"formula": "CmAg5", "space_group": "F-43m", "property": "plasma frequency and Fermi velocity", "method": {"name": "r²SCAN", "program": "The DFT code and BoltzTraP2 26.3.1", "known_error": "In our tests on 28 metals, its plasma frequencies missed the measured ones by 13% in the median and were mostly too high, most of all in the magnets Fe and FeSn, at 1.7 and 2.6 times the measured."}, "notes": ["BoltzTraP2 interpolated the bands from 413 irreducible k-points. The sums over the Fermi surface are at 300 K, without spin–orbit coupling. The plasma frequency is Drude's, unscreened. All electrons are taken to have one mean free path λ, which isn't calculated. Correlations that make electrons heavier are left out.", "In reality an actinide's 5f bands are much changed by spin–orbit coupling and by correlation, which are left out, so these figures are only a rough guide wherever those bands reach the Fermi level.", "These are the figures of the magnetic order that is given, and can change much with that order.", "The remaining notes are on the crystal's structure and ground state.", "Nearly all the compounds of Cm from which the hull is built are copies of like elements' compounds, so a missing competing phase is likelier than usual.", "r²SCAN can choose the wrong magnetic order in a metal."], "caution": "The crystal's structure or ground state is in some doubt; see the notes after the results.", "values": {"plasma_frequency_eV": 3.99, "rms_fermi_velocity_1e5_m_per_s": 4.87, "resistivity_times_mean_free_path_1e-16_ohm_m2": 17.7, "spin_polarisation_of_current_percent": 15}, "structure": {"cell": {"a": 7.806}, "sites": [["Cm", "4a", 0, 0, 0], ["Ag", "4c", 0.25, 0.25, 0.25], ["Ag", "16e", 0.6244, 0.6244, 0.6244]], "relaxed_in": "r²SCAN", "starting_structure": "a guess, made by putting other elements into another crystal's structure, with its cell estimated from like compounds, by learned potentials and a fit to DFT's volumes"}, "ground_state": {"method": "r²SCAN", "program": "dft", "energy_above_hull_meV_per_atom": 12, "magnetic_order": "ferromagnetic", "kind_of_order_is_decided_in_this_method": false}, "notes_on_the_results": {"notes": ["The mean plasma frequency is 3.02 eV for the majority spin and 2.60 eV for the minority spin, which add in squares. In these sums the two spins have 0.18 and 0.33 states per eV and atom, with root-mean-square velocities of 6.19 and 3.96 × 10⁵ m/s. With one relaxation time, the current's spin polarisation is 15%, in favour of the majority spin.", "The remaining notes are on the crystal's structure and ground state.", "The magnetic order is undecided, since the lowest states are too close to rank with confidence."]}, "run_times": {"this_property": ["r²SCAN single point with band energies, 2 runs (6 atoms, 1,024 k-points, spin-polarised): 37 s (bands at 35 k-points) and 43 s (bands at 72 k-points) on 4 vCPUs (AMD EPYC).", "r²SCAN single point with band energies, 5 runs (6 atoms, 1,024 k-points, spin-polarised): from 26 s to 62 s (both of those: bands at 320 k-points) on 16 vCPUs, summing to 3.4 min.", "BoltzTraP2, band interpolation and Boltzmann transport, 4 runs (6 atoms, 8 bands): from 14 s (72 irreducible k-points) to 19 s (165 irreducible k-points) on 4 vCPUs (AMD EPYC), summing to 65 s.", "Together these used 63 vCPU-minutes."]}}